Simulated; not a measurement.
{"formula": "KLi(NH2)2", "space_group": "Pnma", "property": "Bader charges", "method": {"name": "r²SCAN+rVV10, with Bader's analysis of the density", "program": "our DFT code", "known_error": "In our tests on over 100 crystals, our DFT code's and VASP's mean charges of an element differed by 0.01 e in the median, and by about 0.3 e at most, in perchlorates, where our DFT code's match a calculation with all the electrons."}, "notes": ["Sites are numbered by element in the order of the structure's list, and are given only where an element's atoms differ by 0.05 e or more.", "A Bader charge is not an oxidation state: in a salt it's usually smaller, and in an alloy it also counts how the atoms share the space.", "Our own script averages the atoms' charges, and gives any maximum of the density on a bond between two like atoms of a non-metal or metalloid to those atoms.", "The remaining notes are on the crystal's structure and ground state.", "The gap in r²SCAN+rVV10 is typically 20 to 30% too narrow, by our tests."], "values": {"mean_charges_e": {"K": 0.83, "Li": 0.88, "N": -1.43, "H": 0.29}, "charges_of_unlike_sites_e": {"N1": -1.51, "N2": -1.36}, "mean_basin_volumes_Å3": {"K": 19.0, "Li": 3.2, "N": 18.6, "H": 4.0}}, "structure": {"cell": {"a": 7.202, "b": 3.671, "c": 11.393}, "sites": [["K", "4c", 0.1287, 0.25, 0.2328], ["Li", "4c", 0.3776, 0.25, 0.5008], ["N", "4c", 0.123, 0.25, 0.9072], ["N", "4c", 0.1462, 0.25, 0.6168], ["H", "4c", 0.1254, 0.25, 0.8173], ["H", "4c", 0.261, 0.25, 0.9283], ["H", "8d", 0.0787, 0.0357, 0.5782]], "relaxed_in": "r²SCAN+rVV10", "starting_structure": "a guess, made by putting other elements into another crystal's structure, and relaxing or resizing it with learned potentials"}, "ground_state": {"method": "r²SCAN+rVV10", "program": "our DFT code", "energy_above_hull_meV_per_atom": 0, "magnetic_order": "none"}, "run_times": {"this_property": ["Our DFT code, r²SCAN+rVV10 single point with Bader charges (32 atoms, 120 k-points): 12 s on 16 vCPUs (AMD EPYC)."]}}